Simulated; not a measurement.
{"material": "amorphous Ge₂₉Ga₆Te₆₅", "family": "chalcogenide glasses", "design": {"Ge": 29, "As": 0, "Sb": 0, "Si": 0, "Ga": 6, "chalcogens": {"Te": 100}}, "nominal_atomic_percent": {"Ge": 29, "Ga": 6, "Te": 65.0}, "method": "One small cell of this glass, which a learned potential quenched from the melt. r²SCAN-D3 in the DFT code relaxed the atoms without spin, in a cell whose volume the potential had set, and HSE06 was run on the result. A gap lies between a cell's highest filled and lowest empty levels at Γ. The gap without tail states leaves about four orbitals per hundred atoms out of each band. The formation energy is from the elements' crystals, with no correction. The quench is many orders of magnitude faster than any real melt's, and the glass has no hydrogen or pores, so a deposited film may be denser or lighter. This composition may crystallise or unmix when it is really melted. In tests r²SCAN-D3 lowered the potential's resting cells by 20 to 75 meV/atom, so the potential's structures are approximate.", "check_against_measurements": "None of these values has been checked against measurements.", "atoms_in_the_cell": {"Ga": 6, "Ge": 23, "Te": 52}, "shows_crystalline_order": false, "formation_energy_ev_per_atom": -0.003, "r2scan_gap_ev": 0.355, "r2scan_gap_without_tail_states_ev": 0.868, "hse06_gap_ev": 0.503, "hse06_gap_without_tail_states_ev": 1.178, "relaxation": {"converged": true, "steps": 15, "energy_change_ev": -2.867, "largest_force_left_ev_per_angstrom": 0.045}, "structure_from_the_learned_potential": {"cubic_cell_side_angstrom": 13.986, "positions_angstrom": {"Ga": [[10.129, 3.301, 13.508], [9.955, 2.753, 7.064], [5.177, 13.398, 3.821], [7.788, 5.332, 12.013], [4.821, 4.518, 9.356], [0.272, 4.061, 0.614]], "Ge": [[3.073, 11.469, 8.348], [0.27, 12.013, 3.097], [9.64, 7.132, 4.316], [1.226, 10.485, 6.994], [5.968, 2.774, 5.905], [0.886, 4.397, 8.326], [13.652, 3.887, 5.079], [11.65, 0.969, 10.868], [2.281, 6.362, 12.502], [0.572, 12.349, 11.278], [6.842, 5.102, 6.049], [6.556, 13.815, 12.898], [13.466, 7.17, 3.419], [0.007, 0.889, 8.074], [6.344, 11.31, 10.735], [7.688, 1.019, 1.721], [4.28, 10.306, 4.866], [8.681, 11.068, 9.862], [11.278, 9.908, 2.805], [9.009, 11.496, 0.307], [9.905, 8.186, 12.121], [1.123, 0.352, 0.2], [10.699, 7.149, 0.481]], "Te": [[4.425, 1.94, 3.954], [9.301, 1.857, 9.506], [10.446, 10.818, 11.872], [5.795, 13.854, 10.438], [12.07, 1.719, 5.924], [11.634, 8.835, 5.188], [2.05, 2.589, 13.308], [6.515, 8.871, 4.77], [2.27, 13.687, 9.558], [13.708, 5.913, 12.878], [4.097, 5.331, 0.159], [2.789, 8.861, 13.135], [12.109, 2.629, 1.129], [8.975, 13.111, 8.182], [11.204, 7.118, 10.118], [13.168, 5.778, 6.953], [2.548, 5.909, 9.803], [6.367, 11.176, 13.428], [3.745, 11.53, 2.624], [0.618, 9.673, 10.817], [9.432, 5.307, 6.626], [9.025, 8.956, 1.718], [4.562, 7.891, 1.114], [7.674, 12.771, 3.076], [11.354, 5.501, 2.972], [11.509, 12.456, 2.813], [1.349, 5.119, 2.801], [4.575, 9.753, 9.625], [5.913, 3.608, 11.534], [1.002, 0.603, 2.759], [8.402, 11.016, 6.177], [10.17, 4.49, 11.016], [9.101, 0.735, 13.427], [5.937, 6.441, 8.04], [4.735, 12.403, 6.462], [1.905, 2.935, 6.404], [8.998, 9.148, 8.135], [2.558, 12.397, 13.275], [13.284, 9.391, 8.391], [8.17, 1.289, 5.644], [2.279, 8.713, 5.413], [7.339, 7.844, 11.627], [8.515, 2.936, 3.294], [12.374, 12.963, 9.256], [5.277, 1.281, 0.664], [13.563, 2.8, 9.995], [4.63, 2.18, 8.068], [5.99, 6.274, 3.852], [0.237, 12.523, 5.775], [13.053, 8.777, 1.216], [8.421, 4.998, 0.586], [12.806, 13.589, 13.164]]}}, "structure_relaxed_by_dft": {"cubic_cell_side_angstrom": 13.986, "positions_angstrom": {"Ga": [[10.075, 3.408, 13.918], [9.967, 2.906, 6.714], [5.057, 13.209, 4.119], [7.798, 5.404, 12.394], [4.905, 4.575, 9.523], [13.985, 3.672, 0.316]], "Ge": [[3.137, 11.597, 8.411], [0.442, 11.815, 3.023], [9.781, 6.946, 3.964], [1.359, 10.425, 7.094], [5.874, 2.772, 6.044], [0.713, 4.627, 8.311], [13.543, 4.202, 5.035], [11.352, 1.406, 10.491], [1.98, 6.11, 12.531], [0.148, 12.733, 10.733], [6.64, 5.19, 6.082], [6.338, 13.897, 12.954], [13.674, 7.391, 3.371], [0.148, 1.002, 7.669], [6.502, 11.216, 10.788], [7.46, 0.945, 1.869], [4.417, 10.046, 5.064], [8.742, 10.881, 9.768], [11.272, 10.002, 2.641], [9.213, 11.629, 0.248], [10.049, 8.289, 12.15], [1.439, 0.025, 0.106], [10.955, 7.215, 0.398]], "Te": [[4.225, 1.741, 4.2], [9.2, 2.428, 9.104], [10.471, 10.921, 11.766], [6.388, 13.804, 10.328], [12.11, 1.943, 5.678], [11.621, 8.77, 4.952], [1.987, 2.411, 12.976], [6.71, 8.804, 4.773], [2.304, 13.796, 9.593], [13.365, 5.627, 12.635], [3.553, 4.667, 0.345], [2.769, 8.513, 13.288], [12.021, 2.167, 1.156], [8.659, 12.988, 8.158], [10.886, 7.333, 9.876], [12.991, 6.024, 6.977], [2.525, 5.969, 9.881], [6.541, 11.265, 13.459], [3.636, 11.349, 2.94], [0.536, 10.152, 11.001], [9.313, 5.459, 6.292], [9.078, 9.062, 1.5], [4.648, 7.364, 0.974], [7.6, 12.711, 3.202], [11.77, 5.508, 2.836], [11.561, 12.503, 2.769], [1.409, 4.784, 2.269], [4.411, 9.906, 9.983], [5.766, 3.858, 11.88], [1.162, 0.406, 2.645], [9.008, 11.183, 6.079], [10.215, 4.523, 11.577], [8.849, 0.772, 13.593], [6.034, 6.475, 8.228], [5.153, 12.049, 6.679], [1.917, 3.384, 6.372], [9.279, 8.951, 8.106], [2.852, 12.112, 13.239], [13.468, 9.358, 8.6], [8.059, 1.347, 5.646], [2.586, 8.436, 5.956], [7.435, 7.956, 12.071], [8.147, 3.016, 3.287], [12.196, 13.237, 8.972], [5.025, 1.086, 0.92], [13.718, 2.738, 9.847], [4.636, 2.289, 8.275], [5.521, 6.398, 4.047], [0.383, 12.355, 5.69], [13.094, 8.886, 1.061], [8.343, 5.055, 1.021], [13.099, 13.88, 12.86]]}}, "run_times": ["a learned potential's quench at 0.5 K/ps in LAMMPS, 4 melts to a run, 4 runs (400 atoms): 5,839 to 6,432 s each on 4 vCPUs (AMD EPYC).", "a learned potential's quench of 6 small cells in LAMMPS (78 atoms): 240 s on 4 vCPUs (AMD EPYC).", "r²SCAN-D3 relaxation, 6 runs (78 to 81 atoms): 113 to 669 s each on 16 vCPUs (AMD EPYC, Intel Xeon).", "r²SCAN-D3 single point, 6 runs (78 to 81 atoms): 10 to 20 s each on 16 vCPUs (AMD EPYC, Intel Xeon).", "HSE06 single point, 6 runs (78 to 81 atoms): 32 to 64 s each on 16 vCPUs (AMD EPYC, Intel Xeon)."]}